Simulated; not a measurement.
{"title": "Ordered monolayers of R–OH (R = butyl) on bare Pt(111)", "method": "Plane-wave PAW DFT in VASP 6.6.1, at 0 K with no vibrations. rev-vdW-DF2 relaxed the structures, and r²SCAN+rVV10, optB88-vdW and BEEF-vdW are single points on those. The three vdW-DFs use VASP's recommended PAW datasets at 500 eV, and r²SCAN+rVV10 harder ones at 600 eV. The single points have real-space projectors, a dipole correction and on a metal a finer mesh of k-points than the relaxations. Smearing is Gaussian, of 0.15 eV on a metal and otherwise 0.03, and energies are extrapolated to none. At each density, rigid molecules with extended chains were packed from random starts, the learned potential PET-MAD-S with D3 relaxed and varied the best of those, and DFT relaxed the lowest few. The free molecule is the lowest of up to four conformers, with its chain extended.", "known_errors": "This kind of calculation missed our marks against measured monolayers, each of which was compared at its measured density, or else at the one with the lowest energy per molecule. For 33 layers the change of work function was off by 0.5 to 0.6 eV (69 to 87%, by the functional), mostly too negative, which is about as poor as guessing one value. Only 8 of those were measured from a clean face, and there rev-vdW-DF2 was off by 0.4 eV (56%). The tilts of 22 were off by 23° (109%), mostly too large. The thicknesses of 13 were off by 18%, and the densities of 18 by 19%, both mostly too small. The energies are unchecked. A second, harder search of 55 random layers found a packing over 0.1 eV lower for 3 of them, by up to 0.3 eV (16%). It moved their changes of work function, which depend strongly on the packing, by about 0.14 eV (12%) on average, and by up to 1.6 eV. Finer k-points moved 16 layers' energies by at most 0.02 eV (0.3% on average). The layer is a perfect crystal with at most three molecules in its cell, on a flat face. So small a cell can space the heads unevenly, which overstates a layer's crowding. A real layer has disordered chains, domains and pinholes, and may rebuild the face, as thiolates do on Cu, Ag and Au by binding adatoms. The search started from the stated form of the head, with acidic protons free to move, so another form may be lower. No barrier to forming the layer, or to its falling apart, was calculated. The energies leave out the entropy that a gas loses on binding, and any solvent, so they don't by themselves say which density forms. ", "face": {"name": "bare Pt(111)", "made": "The slab was cut from the bulk crystal, with 4 atomic layers. The lowest 2 are held at the bulk's places. It keeps the lattice constants of r²SCAN+rVV10, and was relaxed again in each layer's own cell."}, "molecule": {"formula": "C₄H₁₀O", "smiles": "OCCCC", "R": "butyl"}, "equation": "R–OH → RO* + ½ H₂", "notation": "* marks what is on the face, and a negative energy is downhill from the clean face and the gas. A tilt is from the face's normal, and the thickness runs from the clean face's highest atom to each molecule's highest, both other than H, and is averaged over the cell's molecules. The change of work function is that of the vacuum level over the face, against that under the slab.", "layers": [{"molecules_per_nm²": 5.0, "area_per_molecule_Å²": 20.0, "molecules_in_the_cell": 1, "k_points": "10×10", "energy_of_the_equation_per_molecule_eV": {"rev-vdW-DF2": 0.09, "r²SCAN+rVV10": 0.02, "optB88-vdW": -0.05, "BEEF-vdW": 0.48}, "energy_per_area_in_rev-vdW-DF2_eV_per_nm²": 0.4, "change_of_work_function_eV": {"rev-vdW-DF2": -1.31, "r²SCAN+rVV10": -1.23, "optB88-vdW": -1.26, "BEEF-vdW": -1.08}, "work_function_of_the_clean_slab_eV": {"rev-vdW-DF2": 5.99, "r²SCAN+rVV10": 5.84, "optB88-vdW": 6.01, "BEEF-vdW": 5.92}, "tilt_of_each_tail_degrees": [31], "thickness_Å": 6.0, "gauche_bonds_within_the_cell's_tails": 0, "each_molecule's_bonds_to_the_face_Å": ["O–Pt 2.03"], "packings_relaxed_with_the_potential": 51, "DFT's_other_packings_above_it_eV_per_molecule": [0.0, 0.06]}, {"molecules_per_nm²": 4.28, "area_per_molecule_Å²": 23.4, "molecules_in_the_cell": 2, "k_points": "4×9", "energy_of_the_equation_per_molecule_eV": {"rev-vdW-DF2": 0.12, "r²SCAN+rVV10": 0.04, "optB88-vdW": -0.04, "BEEF-vdW": 0.57}, "energy_per_area_in_rev-vdW-DF2_eV_per_nm²": 0.5, "change_of_work_function_eV": {"rev-vdW-DF2": -1.08, "r²SCAN+rVV10": -0.97, "optB88-vdW": -1.01, "BEEF-vdW": -0.87}, "work_function_of_the_clean_slab_eV": {"rev-vdW-DF2": 5.99, "r²SCAN+rVV10": 5.84, "optB88-vdW": 5.99, "BEEF-vdW": 5.92}, "tilt_of_each_tail_degrees": [50, 54], "thickness_Å": 5.0, "gauche_bonds_within_the_cell's_tails": 1, "each_molecule's_bonds_to_the_face_Å": ["O–Pt 2.02", "O–Pt 2.00"], "packings_relaxed_with_the_potential": 75, "DFT's_other_packings_above_it_eV_per_molecule": [0.02, 0.05]}, {"molecules_per_nm²": 3.75, "area_per_molecule_Å²": 26.7, "molecules_in_the_cell": 1, "k_points": "8×9", "energy_of_the_equation_per_molecule_eV": {"rev-vdW-DF2": 0.05, "r²SCAN+rVV10": -0.03, "optB88-vdW": -0.08, "BEEF-vdW": 0.47}, "energy_per_area_in_rev-vdW-DF2_eV_per_nm²": 0.2, "change_of_work_function_eV": {"rev-vdW-DF2": -1.03, "r²SCAN+rVV10": -0.95, "optB88-vdW": -0.97, "BEEF-vdW": -0.83}, "work_function_of_the_clean_slab_eV": {"rev-vdW-DF2": 5.98, "r²SCAN+rVV10": 5.85, "optB88-vdW": 6.0, "BEEF-vdW": 5.93}, "tilt_of_each_tail_degrees": [63], "thickness_Å": 4.7, "gauche_bonds_within_the_cell's_tails": 0, "each_molecule's_bonds_to_the_face_Å": ["O–Pt 2.01"], "packings_relaxed_with_the_potential": 55, "DFT's_other_packings_above_it_eV_per_molecule": [0.02, 0.1]}], "between_the_densities": {"molecules_per_nm²_with_the_lowest_energy_per_molecule": {"rev-vdW-DF2": 3.75, "r²SCAN+rVV10": 3.75, "optB88-vdW": 3.75, "BEEF-vdW": 3.75}, "one_density_is_within_0.05_eV_of_the_lowest_in_every_method": true, "energy_of_each_added_molecule_eV": {"from 3.75 to 4.28 per nm²": {"rev-vdW-DF2": 0.6, "r²SCAN+rVV10": 0.5, "optB88-vdW": 0.3, "BEEF-vdW": 1.2}, "from 4.28 to 5.00 per nm²": {"rev-vdW-DF2": -0.1, "r²SCAN+rVV10": -0.1, "optB88-vdW": -0.1, "BEEF-vdW": 0.0}}, "note": "An added molecule's energy is a small difference between two layers, which magnifies their errors several times."}, "structure_of_one_layer": {"molecules_per_nm²": 5.0, "cell_Å": [[-4.163, 2.404, 0.0], [0.0, -4.807, 0.0], [0.0, 0.0, 30.0]], "atoms_Å": ["Pt -1.39 -0.80 1.00 held", "Pt 0.00 -1.60 3.27 held", "Pt -2.78 0.01 5.55", "Pt -1.40 -0.78 7.92", "Pt -2.78 1.60 1.00 held", "Pt -1.39 0.80 3.27 held", "Pt -4.19 2.39 5.56", "Pt -2.79 -3.19 7.85", "Pt 0.00 -3.21 1.00 held", "Pt -2.78 -1.60 3.27 held", "Pt -1.41 -2.39 5.53", "Pt -4.18 -0.78 7.80", "O -1.60 -0.89 9.93", "C -1.77 -2.16 10.45", "C -2.31 -2.11 11.88", "C -2.55 -3.51 12.43", "C -3.02 -3.50 13.89", "H -0.84 -2.78 10.38", "H -2.55 -2.76 9.82", "H -1.58 -1.57 12.51", "H -3.25 -1.53 11.89", "H -3.29 -4.03 11.80", "H -1.62 -4.11 12.34", "H -2.27 -3.03 14.54", "H -3.20 -4.52 14.26", "H -3.96 -2.93 14.00"]}, "run_times": ["rev-vdW-DF2 relaxation of a molecule in VASP, with the learned potential PET-MAD-S choosing the steps, 2 runs (15 atoms): 256 to 331 s each on 32 vCPUs (AMD EPYC).", "single points of a molecule in VASP, in rev-vdW-DF2, optB88-vdW, BEEF-vdW (15 atoms): 272 s on 32 vCPUs (AMD EPYC).", "single points of a molecule in VASP, in r²SCAN+rVV10 (15 atoms): 201 s on 32 vCPUs (AMD EPYC).", "rev-vdW-DF2 relaxation of a molecule in VASP, with the learned potential PET-MAD-S choosing the steps (2 atoms): 160 s on 8 vCPUs (AMD EPYC).", "single points of a molecule in VASP, in rev-vdW-DF2, optB88-vdW, BEEF-vdW (2 atoms): 206 s on 8 vCPUs (AMD EPYC).", "single points of a molecule in VASP, in r²SCAN+rVV10 (2 atoms): 183 s on 8 vCPUs (AMD EPYC).", "search over packings with the learned potential PET-MAD-S and D3, 2 runs (26 to 30 atoms): 86 to 127 s each on 16 vCPUs (Intel Xeon).", "rev-vdW-DF2 relaxation in VASP, with the learned potential PET-MAD-S choosing the steps, 13 runs (12 to 30 atoms): 429 to 2,232 s each on 16 vCPUs (AMD EPYC, Intel Xeon).", "single points in VASP, in rev-vdW-DF2, optB88-vdW, BEEF-vdW, 7 runs (12 to 30 atoms): 1,152 to 3,346 s each on 16 vCPUs (AMD EPYC).", "single points in VASP, in r²SCAN+rVV10, 6 runs (12 to 56 atoms): 1,073 to 2,933 s each on 32 vCPUs (AMD EPYC).", "single points in VASP, in rev-vdW-DF2, with spin, 2 runs (26 to 30 atoms): 624 to 735 s each on 16 vCPUs (AMD EPYC).", "search over packings with the learned potential PET-MAD-S and D3 (56 atoms): 253 s on 32 vCPUs (AMD EPYC).", "rev-vdW-DF2 relaxation in VASP, with the learned potential PET-MAD-S choosing the steps, 3 runs (56 atoms): 1,389 to 1,820 s each on 32 vCPUs (AMD EPYC, Intel Xeon).", "single points in VASP, in rev-vdW-DF2, optB88-vdW, BEEF-vdW (56 atoms): 2,026 s on 32 vCPUs (AMD EPYC).", "single points in VASP, in rev-vdW-DF2, with spin (56 atoms): 1,170 s on 32 vCPUs (AMD EPYC)."]}